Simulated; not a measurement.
{"series": "Adsorption of the methylaluminium chlorides on Si₀.₅Ge₀.₅(100), with OH on each dimer's Si and H on its Ge, on alternate sides of the row, beyond DFT", "what_changes": "the number of Cl", "about": "These values are gathered from the members' own records, and the series may have further members that aren't given here. A pair of members is compared in the methods that have both. The methods disagree on it if two put it in opposite orders, each by more than any stated margin, and it's otherwise too close to tell if one is within that margin. Signs are counted likewise. A percentage is null where the mean size is within the margin. Agreement between methods doesn't show that they're right.", "quantities": [{"quantity": "adsorption energy, in eV", "methods_and_checks": ["Plane-wave PAW DFT, with one adsorbate in a periodic slab's cell. A learned potential proposed the poses, r²SCAN+rVV10 relaxed the best, and the other functionals took its lowest structure, which they relaxed again on metals and left as it was elsewhere, so another form may be lower in them. Each value is for the lowest structure found in which the adsorbate stays whole, counted from the clean slab and the free adsorbate, and is negative for binding. A member that reacted in every start, or in effect in its lowest structure, is missing. Reactions weren't searched for and no barrier was calculated, so a member with no remark on a lower product may be only metastable too. Members can also differ in their cell, as each one's coverage shows, and unlike surfaces in their slab's thickness and in how fully they're ended. The methods beyond DFT are single points on r²SCAN+rVV10's structures. The RPA takes the whole slab and PBEsol's orbitals, and rSE adds renormalised single excitations. A CCSD(T)-corrected value is RPA+rSE's on the slab, or failing that r²SCAN+rVV10's, plus CCSD(T)'s difference from it on a capped cluster."], "members": [{"member": "AlMe3", "note": "0.8 per nm²; Al bonded to the surface's O at 1.97 Å; counted from the monomer, though its vapour can be largely dimers; the search also met a lower product of a reaction, at -1.72 eV in r²SCAN+rVV10; in r²SCAN+rVV10 its class is unchecked against measurements; in RPA+rSE its class is unchecked against measurements", "RPA+rSE": -1.39, "RPA": -1.21, "r²SCAN+rVV10": -1.42, "rev-vdW-DF2": -1.24, "RPBE-D3": -1.17, "HSE06-D3": -1.44, "ωB97M-V": -1.44}, {"member": "AlMe2Cl", "note": "0.8 per nm²; Al bonded to the surface's O at 1.92 Å, hydrogen-bonded; counted from the monomer, though its vapour can be largely dimers; in r²SCAN+rVV10 its class is unchecked against measurements; in RPA+rSE its class is unchecked against measurements", "RPA+rSE": -1.58, "RPA": -1.42, "r²SCAN+rVV10": -1.6, "rev-vdW-DF2": -1.43, "RPBE-D3": -1.35, "HSE06-D3": -1.65, "ωB97M-V": -1.64}, {"member": "AlCl3", "note": "0.8 per nm²; Al bonded to the surface's O at 1.85 Å, hydrogen-bonded; counted from the monomer, though its vapour can be largely dimers; in r²SCAN+rVV10 its class is unchecked against measurements; in RPA+rSE its class is unchecked against measurements", "RPA+rSE": -1.87, "RPA": -1.75, "r²SCAN+rVV10": -1.89, "rev-vdW-DF2": -1.71, "RPBE-D3": -1.62, "HSE06-D3": -1.99, "ωB97M-V": -1.96}], "agreement": {"margin": 0.05, "all methods": {"on_each_member's_sign": {"agree": 3, "disagree": 0}, "on_each_pair's_order": {"agree": 3, "disagree": 0}}, "RPA against RPA+rSE": {"on_each_member's_sign": {"agree": 3, "disagree": 0}, "on_each_pair's_order": {"agree": 3, "disagree": 0}, "mean_difference": 0.153, "mean_absolute_difference_as_percent_of_the_mean_size": 9.5, "mean_absolute_difference_in_changes_between_members_as_percent_of_their_mean_size": 12.5}, "r²SCAN+rVV10 against RPA+rSE": {"on_each_member's_sign": {"agree": 3, "disagree": 0}, "on_each_pair's_order": {"agree": 3, "disagree": 0}, "mean_difference": -0.0233, "mean_absolute_difference_as_percent_of_the_mean_size": 1.4, "mean_absolute_difference_in_changes_between_members_as_percent_of_their_mean_size": 2.1}, "rev-vdW-DF2 against RPA+rSE": {"on_each_member's_sign": {"agree": 3, "disagree": 0}, "on_each_pair's_order": {"agree": 3, "disagree": 0}, "mean_difference": 0.153, "mean_absolute_difference_as_percent_of_the_mean_size": 9.5, "mean_absolute_difference_in_changes_between_members_as_percent_of_their_mean_size": 2.1}, "RPBE-D3 against RPA+rSE": {"on_each_member's_sign": {"agree": 3, "disagree": 0}, "on_each_pair's_order": {"agree": 3, "disagree": 0}, "mean_difference": 0.233, "mean_absolute_difference_as_percent_of_the_mean_size": 14.5, "mean_absolute_difference_in_changes_between_members_as_percent_of_their_mean_size": 6.3}, "HSE06-D3 against RPA+rSE": {"on_each_member's_sign": {"agree": 3, "disagree": 0}, "on_each_pair's_order": {"agree": 3, "disagree": 0}, "mean_difference": -0.08, "mean_absolute_difference_as_percent_of_the_mean_size": 5.0, "mean_absolute_difference_in_changes_between_members_as_percent_of_their_mean_size": 14.6}, "ωB97M-V against RPA+rSE": {"on_each_member's_sign": {"agree": 3, "disagree": 0}, "on_each_pair's_order": {"agree": 3, "disagree": 0}, "mean_difference": -0.0667, "mean_absolute_difference_as_percent_of_the_mean_size": 4.1, "mean_absolute_difference_in_changes_between_members_as_percent_of_their_mean_size": 8.3}}}]}